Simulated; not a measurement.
{"formula": "RbPtAtO6", "space_group": "P312", "property": "effective masses", "method": {"name": "r²SCAN without spin–orbit coupling or phonons, as the bare bands' conductivity masses, averaged over each edge's carriers at 300 K", "program": "The DFT code and BoltzTraP2 26.3.1"}, "notes": ["A carrier's mass is the harmonic mean over directions.", "The distance to the next band is the least at one k-point, among the states within 0.1 eV of the edge.", "A density-of-states mass gives the effective density of states at 300 K, and can lie under the conductivity mass where a band isn't parabolic.", "Spin–orbit coupling on its heavy atoms can change the masses markedly.", "Coordinates of k are in the reciprocal axes of the conventional cell.", "The remaining notes are on the crystal's structure and ground state.", "Nearly all the compounds of At from which the hull is built are copies of like elements' compounds, so a missing competing phase is likelier than usual.", "Spin–orbit coupling, left out unless a result names it, is strong in At. In our r²SCAN tests it raised four astatides' formation energies by 0.2 eV per At atom, lowered KAtF₄'s by as much, and narrowed the astatides' gaps by up to 0.9 eV.", "In our tests on compounds of Rh, Ir, Pd, Pt or Au with oxygen or a halogen, the gap in r²SCAN was typically 30 to 50% narrower than HSE06's, which may itself be too wide."], "caution": "Some of these results are doubtful; see the notes after them.", "values": {"electron_mass_mₑ": 3.6, "electron_masses_by_direction_mₑ": {"in the ab plane": 5.0, "along c": 2.3}, "electron_density_of_states_mass_mₑ": 3.0, "effective_density_of_conduction_states_at_300_K_per_cm3": 1.3e+20, "conduction_bottom_at": "Γ", "distance_to_the_next_conduction_band_eV": 1.98, "hole_mass_mₑ": 4.7, "hole_masses_by_direction_mₑ": {"in the ab plane": 3.4, "along c": 19}, "hole_density_of_states_mass_mₑ": 12, "effective_density_of_valence_states_at_300_K_per_cm3": 9.8e+20, "valence_top_at": "M", "distance_to_the_next_valence_band_eV": 0.02}, "structure": {"cell": {"a": 5.342, "c": 6.393}, "sites": [["Rb", "1a", 0, 0, 0], ["Pt", "1d", "1/3", "2/3", 0.5], ["At", "1f", "2/3", "1/3", 0.5], ["O", "6l", 0.0094, 0.372, 0.6719]], "relaxed_in": "r²SCAN", "starting_structure": "a guess, made by putting other elements into another crystal's structure, with its cell estimated from like compounds, by learned potentials and a fit to DFT's volumes"}, "ground_state": {"method": "r²SCAN", "program": "dft", "energy_above_hull_meV_per_atom": 82, "magnetic_order": "none"}, "notes_on_the_results": {"notes": ["With spin–orbit coupling the conduction bottom is at a point near k = (0.33, 0.33, 0.2), so the electrons' masses may differ from these.", "The gap of these bands, 1.15 eV, is well under HSE06's with spin–orbit coupling, 1.99, so their edges may be other states than the real ones, or have other shapes."], "on_the_method": {"known_error": "We have no test on bands as narrow as its electrons' and holes', whose masses depend strongly on the functional, and whose real carriers often hop as small polarons."}}, "run_times": {"this_property": ["r²SCAN single point with band energies (9 atoms, 81 k-points, bands at 55 k-points): 27 s on 4 vCPUs (Intel Xeon).", "r²SCAN single point with band energies, 4 runs (9 atoms, 81 k-points): from 7 s (bands at 205 k-points) to 24 s (bands at 320 k-points) on 16 vCPUs, summing to 70 s.", "BoltzTraP2, band interpolation and Boltzmann transport (9 atoms, 4 bands, 505 irreducible k-points): 8 s on 4 vCPUs (AMD EPYC).", "Together these used 21 vCPU-minutes."]}}